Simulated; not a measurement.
{"formula": "Ba2Bi2O7", "space_group": "Imma", "property": "effective masses", "method": {"name": "r²SCAN without spin–orbit coupling or phonons, as the bare bands' conductivity masses, averaged over each edge's carriers at 300 K", "program": "The DFT code and BoltzTraP2 26.3.1"}, "notes": ["A carrier's mass is the harmonic mean over directions.", "The distance to the next band is the least at one k-point, among the states within 0.1 eV of the edge.", "Spin–orbit coupling on its heavy atoms can change the masses markedly.", "Coordinates of k are in the reciprocal axes of the conventional cell.", "The remaining notes are on the crystal's structure and ground state.", "The ground state's two gaps alone don't show whether spin–orbit coupling has inverted the bands."], "caution": "Some of these results are doubtful; see the notes after them.", "values": {"electron_mass_mₑ": 0.35, "electron_masses_by_direction_mₑ": {"along c": 0.32, "along b": 0.33, "along a": 0.4}, "electron_density_of_states_mass_mₑ": 0.34, "effective_density_of_conduction_states_at_300_K_per_cm3": 4.9e+18, "conduction_bottom_at": "Γ", "distance_to_the_next_conduction_band_eV": 2.38, "hole_mass_mₑ": 2.2, "hole_masses_by_direction_mₑ": {"along c": 1.1, "along b": 2.9, "along a": 9.0}, "hole_density_of_states_mass_mₑ": 4.9, "effective_density_of_valence_states_at_300_K_per_cm3": 2.7e+20, "valence_top_at": "zone-boundary point k = (0.5, 0, 0.5)", "distance_to_the_next_valence_band_eV": 0.06}, "structure": {"cell": {"a": 8.012, "b": 11.04, "c": 8.174}, "sites": [["Ba", "4a", 0, 0, 0], ["Ba", "4c", 0.25, 0.25, 0.25], ["Bi", "4b", 0, 0, 0.5], ["Bi", "4d", 0.25, 0.25, 0.75], ["O", "4e", 0, 0.25, 0.8511], ["O", "8h", 0, 0.0916, 0.2851], ["O", "16j", 0.204, 0.1192, 0.5674]], "relaxed_in": "r²SCAN", "starting_structure": "a guess, made by putting other elements into another crystal's structure, and relaxing or resizing it with learned potentials"}, "ground_state": {"method": "r²SCAN", "program": "dft", "energy_above_hull_meV_per_atom": 0, "magnetic_order": "none"}, "notes_on_the_results": {"notes": ["HSE06 puts the valence top near k = (0, 0, 0.36), so the holes' masses may differ from these.", "The gap of these bands, 0.60 eV, is well under HSE06's with spin–orbit coupling, 1.46, so their edges may be other states than the real ones, or have other shapes.", "The remaining notes are on the crystal's structure and ground state.", "At its size, the gap in r²SCAN is typically 20 to 40% too narrow, by our tests, and can be under half the real one."], "on_the_method": {"known_error": "These bands' gap is far from HSE06's, which our tests don't cover, and a light band's mass can then be off by a factor of two or more."}}, "run_times": {"this_property": ["r²SCAN single point with band energies, 6 runs (22 atoms, 4×4×4 k-mesh): from 11 s (bands at 72 k-points) to 41 s (bands at 320 k-points) on 16 vCPUs (AMD EPYC), summing to 2.6 min.", "BoltzTraP2, band interpolation and Boltzmann transport (22 atoms, 6 bands, 519 irreducible k-points): 11 s on 4 vCPUs (AMD EPYC).", "Together these used 42 vCPU-minutes."]}}